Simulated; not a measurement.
{"formula": "Ba3Ag2Sn3", "space_group": "Cmcm", "property": "plasma frequency and Fermi velocity", "method": {"name": "r²SCAN", "program": "The DFT code and BoltzTraP2 26.3.1", "known_error": "In our tests on 28 metals, its plasma frequencies missed the measured ones by 13% in the median and were mostly too high, most of all in the magnets Fe and FeSn, at 1.7 and 2.6 times the measured."}, "notes": ["BoltzTraP2 interpolated the bands from 524 irreducible k-points. The sums over the Fermi surface are at 300 K, without spin–orbit coupling. The plasma frequency is Drude's, unscreened. All electrons are taken to have one mean free path λ, which isn't calculated. Correlations that make electrons heavier are left out."], "caution": "The crystal's structure or ground state is in some doubt; see the notes after the results.", "structure": {"cell": {"a": 4.938, "b": 12.511, "c": 17.63}, "sites": [["Ba", "4c", 0, 0.0819, 0.25], ["Ba", "8f", 0, 0.3654, 0.1002], ["Ag", "8f", 0, 0.3412, 0.615], ["Sn", "4c", 0, 0.7883, 0.25], ["Sn", "8f", 0, 0.0904, 0.0475]], "relaxed_in": "r²SCAN", "starting_structure": "a guess, made by putting other elements into a known structure and scaling its cell"}, "values": {"plasma_frequency_eV": 2.17, "rms_fermi_velocity_1e5_m_per_s": 3.0, "resistivity_times_mean_free_path_1e-16_ohm_m2": 34.5, "lowest_plasma_frequency_eV": 1.41, "highest_plasma_frequency_eV": 2.9, "resistivity_times_mean_free_path_along_best_axis_1e-16_ohm_m2": 22.1, "resistivity_times_mean_free_path_along_worst_axis_1e-16_ohm_m2": 66.0}, "ground_state": {"method": "r²SCAN", "program": "dft", "energy_above_hull_meV_per_atom": 52, "magnetic_order": "none"}, "notes_on_the_results": {"notes": ["The plasma frequency is 2.90 eV along a, 1.93 along b and 1.41 along c, with a root mean square of 2.17. On their own k-mesh, these sums have 0.68 states per eV and atom at the Fermi level.", "The resistivity times λ is 22.1 × 10⁻¹⁶ Ω m² along a, 37.7 along b and 66.0 along c, with a harmonic mean of 34.5.", "The remaining notes are on the crystal's structure and ground state.", "The crystal's relaxation moved far from the starting structure."]}, "run_times": {"this_property": ["r²SCAN single point with band energies, 7 runs (16 atoms, 96 k-points): from 22 s (bands at 42 k-points) to 4.5 min (bands at 320 k-points) on 16 vCPUs, summing to 12 min.", "BoltzTraP2, band interpolation and Boltzmann transport, 4 runs (16 atoms, 8 bands): from 2 s (42 irreducible k-points) to 4 s (524 irreducible k-points) on 4 vCPUs (AMD EPYC), summing to 11 s.", "Together these used 3.2 vCPU-hours."]}}